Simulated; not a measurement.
{"series": "Solutes and the host's own atoms diffusing along the coincidence interface of Ir(111) with two sheets of graphene", "what_changes": "the moving element", "about": "These values are gathered from the members' own records, and the series may have further members that aren't given here. A pair of members is compared in the methods that have both. The methods disagree on it if two put it in opposite orders, each by more than any stated margin, and it's otherwise too close to tell if one is within that margin. Signs are counted likewise. A percentage is null where the mean size is within the margin. Agreement between methods doesn't show that they're right.", "quantities": [{"quantity": "activation energy in the easiest direction, in eV", "methods_and_checks": ["r²SCAN+rVV10 forms and saddles in the DFT code, from a learned potential's search, with the other methods as single points on those structures, scaled to their own lattices. They're at 0 K, with one defect in a small periodic cell. Each activation energy counts from the lowest state in its own cell, so an interface that binds the mover can have a higher one than the crystal and still carry more. H, B, C, N and O were made to travel only as interstitials. Guests weren't tried inside the liner or cap. This sort missed its lab check, of activation energies along wires' interfaces. Differences between liners or caps were off by 0.39 eV, or 128% of their measured size. Real liners and caps are often amorphous, and ours are crystals."], "members": [{"member": "H", "r²SCAN+rVV10": 0.09, "rev-vdW-DF2": 0.06, "RPBE+D4": 0.09}, {"member": "B", "note": "For B as an interstitial, at the interface: in RPBE+D4, the program warns that its dispersion energy at its highest point along [-101] may not compare with other structures'.", "r²SCAN+rVV10": 0.73, "rev-vdW-DF2": 0.69, "RPBE+D4": 0.7}, {"member": "C", "r²SCAN+rVV10": 0.93, "rev-vdW-DF2": 0.89, "RPBE+D4": 0.96}, {"member": "N", "r²SCAN+rVV10": 0.96, "rev-vdW-DF2": 0.9, "RPBE+D4": 0.91}, {"member": "O", "r²SCAN+rVV10": 0.82, "rev-vdW-DF2": 0.72, "RPBE+D4": 0.76}, {"member": "F", "r²SCAN+rVV10": 0.32, "rev-vdW-DF2": 0.24, "RPBE+D4": 0.26}, {"member": "Si", "note": "For Si as an interstitial, or on a site beside an interstitial Ir atom, at the interface: in RPBE+D4, the program warns that its dispersion energy at its lowest form may not compare with other structures'. For Si as an interstitial, or on a site beside an interstitial Ir atom, at the interface: in RPBE+D4, the program warns that its dispersion energy at its highest point along [-101] may not compare with other structures'.", "r²SCAN+rVV10": 1.4, "rev-vdW-DF2": 1.16, "RPBE+D4": 1.59}, {"member": "S", "r²SCAN+rVV10": 0.9, "rev-vdW-DF2": 0.83, "RPBE+D4": 0.85}, {"member": "Cl", "note": "For Cl as an interstitial, or on a site beside an interstitial Ir atom, at the interface: in RPBE+D4, the program warns that its dispersion energy at its highest point along [-101] may not compare with other structures'.", "r²SCAN+rVV10": 0.65, "rev-vdW-DF2": 0.59, "RPBE+D4": 0.59}, {"member": "Ir's own atoms", "r²SCAN+rVV10": 2.0, "rev-vdW-DF2": 1.84, "RPBE+D4": 2.32}, {"member": "Th", "note": "For Th on a site, at the interface: in RPBE+D4, the program warns that its dispersion energy at its lowest form may not compare with other structures'. For Th in place of Ir, with one Ir vacancy, at the interface: in RPBE+D4, the program warns that its dispersion energy at its lowest form may not compare with other structures'. For Th in place of Ir, with one Ir vacancy, at the interface: in RPBE+D4, the program warns that its dispersion energy at its highest point along [-101] may not compare with other structures'. For Th as an interstitial, or on a site beside an interstitial Ir atom, at the interface: in RPBE+D4, the program warns that its dispersion energy at its lowest form may not compare with other structures'.", "r²SCAN+rVV10": 3.51, "rev-vdW-DF2": 3.35, "RPBE+D4": 4.0}], "agreement": {"margin": 0.05, "all methods": {"on_each_member's_sign": {"agree": 11, "disagree": 0}, "on_each_pair's_order": {"agree": 52, "disagree": 0, "too_close_to_tell": 3}}, "rev-vdW-DF2 against r²SCAN+rVV10": {"on_each_member's_sign": {"agree": 11, "disagree": 0}, "on_each_pair's_order": {"agree": 52, "disagree": 0, "too_close_to_tell": 3}, "mean_difference": -0.0945, "mean_absolute_difference_as_percent_of_the_mean_size": 8.4, "mean_absolute_difference_in_changes_between_members_as_percent_of_their_mean_size": 7.5}, "RPBE+D4 against r²SCAN+rVV10": {"on_each_member's_sign": {"agree": 11, "disagree": 0}, "on_each_pair's_order": {"agree": 53, "disagree": 0, "too_close_to_tell": 2}, "mean_difference": 0.0655, "mean_absolute_difference_as_percent_of_the_mean_size": 10.9, "mean_absolute_difference_in_changes_between_members_as_percent_of_their_mean_size": 19.6}}}, {"quantity": "segregation energy of the lowest state, in eV (negative where it's bound)", "methods_and_checks": ["r²SCAN+rVV10 forms and saddles in the DFT code, from a learned potential's search, with the other methods as single points on those structures, scaled to their own lattices. They're at 0 K, with one defect in a small periodic cell. Each activation energy counts from the lowest state in its own cell, so an interface that binds the mover can have a higher one than the crystal and still carry more. H, B, C, N and O were made to travel only as interstitials. Guests weren't tried inside the liner or cap. This sort missed its lab check, of activation energies along wires' interfaces. Differences between liners or caps were off by 0.39 eV, or 128% of their measured size. Real liners and caps are often amorphous, and ours are crystals."], "members": [{"member": "H", "r²SCAN+rVV10": -1.47, "rev-vdW-DF2": -1.38, "RPBE+D4": -1.33}, {"member": "B", "note": "For B as an interstitial, at the interface: in RPBE+D4, the program warns that its dispersion energy at its highest point along [-101] may not compare with other structures'.", "r²SCAN+rVV10": -1.3, "rev-vdW-DF2": -1.16, "RPBE+D4": -1.21}, {"member": "C", "r²SCAN+rVV10": -2.25, "rev-vdW-DF2": -2.02, "RPBE+D4": -2.21}, {"member": "N", "r²SCAN+rVV10": -3.03, "rev-vdW-DF2": -2.89, "RPBE+D4": -3.23}, {"member": "O", "r²SCAN+rVV10": -3.7, "rev-vdW-DF2": -3.57, "RPBE+D4": -4.34}, {"member": "F", "r²SCAN+rVV10": -3.66, "rev-vdW-DF2": -3.4, "RPBE+D4": -3.98}, {"member": "Si", "note": "For Si as an interstitial, or on a site beside an interstitial Ir atom, at the interface: in RPBE+D4, the program warns that its dispersion energy at its lowest form may not compare with other structures'. For Si as an interstitial, or on a site beside an interstitial Ir atom, at the interface: in RPBE+D4, the program warns that its dispersion energy at its highest point along [-101] may not compare with other structures'.", "r²SCAN+rVV10": -0.88, "rev-vdW-DF2": -0.87, "RPBE+D4": -0.85}, {"member": "S", "r²SCAN+rVV10": -3.58, "rev-vdW-DF2": -3.35, "RPBE+D4": -3.4}, {"member": "Cl", "note": "For Cl as an interstitial, or on a site beside an interstitial Ir atom, at the interface: in RPBE+D4, the program warns that its dispersion energy at its highest point along [-101] may not compare with other structures'.", "r²SCAN+rVV10": -4.49, "rev-vdW-DF2": -4.19, "RPBE+D4": -4.48}, {"member": "Th", "note": "For Th on a site, at the interface: in RPBE+D4, the program warns that its dispersion energy at its lowest form may not compare with other structures'. For Th in place of Ir, with one Ir vacancy, at the interface: in RPBE+D4, the program warns that its dispersion energy at its lowest form may not compare with other structures'. For Th in place of Ir, with one Ir vacancy, at the interface: in RPBE+D4, the program warns that its dispersion energy at its highest point along [-101] may not compare with other structures'. For Th as an interstitial, or on a site beside an interstitial Ir atom, at the interface: in RPBE+D4, the program warns that its dispersion energy at its lowest form may not compare with other structures'.", "r²SCAN+rVV10": -5.02, "rev-vdW-DF2": -4.51, "RPBE+D4": -4.61}], "agreement": {"margin": 0.05, "all methods": {"on_each_member's_sign": {"agree": 10, "disagree": 0}, "on_each_pair's_order": {"agree": 43, "disagree": 0, "too_close_to_tell": 2}}, "rev-vdW-DF2 against r²SCAN+rVV10": {"on_each_member's_sign": {"agree": 10, "disagree": 0}, "on_each_pair's_order": {"agree": 43, "disagree": 0, "too_close_to_tell": 2}, "mean_difference": 0.204, "mean_absolute_difference_as_percent_of_the_mean_size": 6.9, "mean_absolute_difference_in_changes_between_members_as_percent_of_their_mean_size": 9.2}, "RPBE+D4 against r²SCAN+rVV10": {"on_each_member's_sign": {"agree": 10, "disagree": 0}, "on_each_pair's_order": {"agree": 44, "disagree": 0, "too_close_to_tell": 1}, "mean_difference": -0.026, "mean_absolute_difference_as_percent_of_the_mean_size": 7.0, "mean_absolute_difference_in_changes_between_members_as_percent_of_their_mean_size": 19.7}}}, {"quantity": "activation energy in the easiest direction less the perfect crystal's, in eV", "methods_and_checks": ["r²SCAN+rVV10 forms and saddles in the DFT code, from a learned potential's search, with the other methods as single points on those structures, scaled to their own lattices. They're at 0 K, with one defect in a small periodic cell. Each activation energy counts from the lowest state in its own cell, so an interface that binds the mover can have a higher one than the crystal and still carry more. H, B, C, N and O were made to travel only as interstitials. Guests weren't tried inside the liner or cap. This sort missed its lab check, of activation energies along wires' interfaces. Differences between liners or caps were off by 0.39 eV, or 128% of their measured size. Real liners and caps are often amorphous, and ours are crystals."], "members": [{"member": "H", "r²SCAN+rVV10": -0.25, "rev-vdW-DF2": -0.25, "RPBE+D4": -0.35}, {"member": "B", "note": "For B as an interstitial, at the interface: in RPBE+D4, the program warns that its dispersion energy at its highest point along [-101] may not compare with other structures'.", "r²SCAN+rVV10": -1.74, "rev-vdW-DF2": -1.6, "RPBE+D4": -1.9}, {"member": "C", "r²SCAN+rVV10": -0.68, "rev-vdW-DF2": -0.68, "RPBE+D4": -0.82}, {"member": "N", "r²SCAN+rVV10": -1.32, "rev-vdW-DF2": -1.16, "RPBE+D4": -1.2}, {"member": "O", "r²SCAN+rVV10": -2.01, "rev-vdW-DF2": -1.82, "RPBE+D4": -1.66}, {"member": "F", "r²SCAN+rVV10": -2.82, "rev-vdW-DF2": -2.8, "RPBE+D4": -3.58}, {"member": "Si", "note": "For Si as an interstitial, or on a site beside an interstitial Ir atom, at the interface: in RPBE+D4, the program warns that its dispersion energy at its lowest form may not compare with other structures'. For Si as an interstitial, or on a site beside an interstitial Ir atom, at the interface: in RPBE+D4, the program warns that its dispersion energy at its highest point along [-101] may not compare with other structures'.", "r²SCAN+rVV10": -2.1, "rev-vdW-DF2": -2.1, "RPBE+D4": -2.65}, {"member": "S", "r²SCAN+rVV10": -2.03, "rev-vdW-DF2": -2.04, "RPBE+D4": -2.74}, {"member": "Cl", "note": "For Cl as an interstitial, or on a site beside an interstitial Ir atom, at the interface: in RPBE+D4, the program warns that its dispersion energy at its highest point along [-101] may not compare with other structures'.", "r²SCAN+rVV10": -2.65, "rev-vdW-DF2": -2.6, "RPBE+D4": -3.6}, {"member": "Ir's own atoms", "r²SCAN+rVV10": -2.61, "rev-vdW-DF2": -2.55, "RPBE+D4": -3.07}, {"member": "Th", "note": "For Th on a site, at the interface: in RPBE+D4, the program warns that its dispersion energy at its lowest form may not compare with other structures'. For Th in place of Ir, with one Ir vacancy, at the interface: in RPBE+D4, the program warns that its dispersion energy at its lowest form may not compare with other structures'. For Th in place of Ir, with one Ir vacancy, at the interface: in RPBE+D4, the program warns that its dispersion energy at its highest point along [-101] may not compare with other structures'. For Th as an interstitial, or on a site beside an interstitial Ir atom, at the interface: in RPBE+D4, the program warns that its dispersion energy at its lowest form may not compare with other structures'.", "r²SCAN+rVV10": 0.26, "rev-vdW-DF2": 0.21, "RPBE+D4": -0.07}], "agreement": {"margin": 0.05, "all methods": {"on_each_member's_sign": {"agree": 10, "disagree": 1}, "on_each_pair's_order": {"agree": 50, "disagree": 2, "too_close_to_tell": 3}}, "rev-vdW-DF2 against r²SCAN+rVV10": {"on_each_member's_sign": {"agree": 11, "disagree": 0}, "on_each_pair's_order": {"agree": 53, "disagree": 0, "too_close_to_tell": 2}, "mean_difference": 0.0509, "mean_absolute_difference_as_percent_of_the_mean_size": 3.7, "mean_absolute_difference_in_changes_between_members_as_percent_of_their_mean_size": 7.6}, "RPBE+D4 against r²SCAN+rVV10": {"on_each_member's_sign": {"agree": 10, "disagree": 1}, "on_each_pair's_order": {"agree": 50, "disagree": 2, "too_close_to_tell": 3}, "mean_difference": -0.335, "mean_absolute_difference_as_percent_of_the_mean_size": 25.1, "mean_absolute_difference_in_changes_between_members_as_percent_of_their_mean_size": 39.7}}}, {"quantity": "activation energy of that mover's dilute flux in the easiest direction less the perfect crystal's, in eV (with the segregation energy counted)", "methods_and_checks": ["r²SCAN+rVV10 forms and saddles in the DFT code, from a learned potential's search, with the other methods as single points on those structures, scaled to their own lattices. They're at 0 K, with one defect in a small periodic cell. Each activation energy counts from the lowest state in its own cell, so an interface that binds the mover can have a higher one than the crystal and still carry more. H, B, C, N and O were made to travel only as interstitials. Guests weren't tried inside the liner or cap. This sort missed its lab check, of activation energies along wires' interfaces. Differences between liners or caps were off by 0.39 eV, or 128% of their measured size. Real liners and caps are often amorphous, and ours are crystals."], "members": [{"member": "H", "r²SCAN+rVV10": -1.72, "rev-vdW-DF2": -1.63, "RPBE+D4": -1.68}, {"member": "B", "note": "For B as an interstitial, at the interface: in RPBE+D4, the program warns that its dispersion energy at its highest point along [-101] may not compare with other structures'.", "r²SCAN+rVV10": -3.04, "rev-vdW-DF2": -2.76, "RPBE+D4": -3.11}, {"member": "C", "r²SCAN+rVV10": -2.93, "rev-vdW-DF2": -2.7, "RPBE+D4": -3.03}, {"member": "N", "r²SCAN+rVV10": -4.35, "rev-vdW-DF2": -4.04, "RPBE+D4": -4.43}, {"member": "O", "r²SCAN+rVV10": -5.71, "rev-vdW-DF2": -5.38, "RPBE+D4": -6.0}, {"member": "F", "r²SCAN+rVV10": -6.48, "rev-vdW-DF2": -6.21, "RPBE+D4": -7.56}, {"member": "Si", "note": "For Si as an interstitial, or on a site beside an interstitial Ir atom, at the interface: in RPBE+D4, the program warns that its dispersion energy at its lowest form may not compare with other structures'. For Si as an interstitial, or on a site beside an interstitial Ir atom, at the interface: in RPBE+D4, the program warns that its dispersion energy at its highest point along [-101] may not compare with other structures'.", "r²SCAN+rVV10": -2.98, "rev-vdW-DF2": -2.98, "RPBE+D4": -3.5}, {"member": "S", "r²SCAN+rVV10": -5.6, "rev-vdW-DF2": -5.39, "RPBE+D4": -6.14}, {"member": "Cl", "note": "For Cl as an interstitial, or on a site beside an interstitial Ir atom, at the interface: in RPBE+D4, the program warns that its dispersion energy at its highest point along [-101] may not compare with other structures'.", "r²SCAN+rVV10": -7.13, "rev-vdW-DF2": -6.79, "RPBE+D4": -8.08}, {"member": "Th", "note": "For Th on a site, at the interface: in RPBE+D4, the program warns that its dispersion energy at its lowest form may not compare with other structures'. For Th in place of Ir, with one Ir vacancy, at the interface: in RPBE+D4, the program warns that its dispersion energy at its lowest form may not compare with other structures'. For Th in place of Ir, with one Ir vacancy, at the interface: in RPBE+D4, the program warns that its dispersion energy at its highest point along [-101] may not compare with other structures'. For Th as an interstitial, or on a site beside an interstitial Ir atom, at the interface: in RPBE+D4, the program warns that its dispersion energy at its lowest form may not compare with other structures'.", "r²SCAN+rVV10": -4.76, "rev-vdW-DF2": -4.29, "RPBE+D4": -4.68}], "agreement": {"margin": 0.05, "all methods": {"on_each_member's_sign": {"agree": 10, "disagree": 0}, "on_each_pair's_order": {"agree": 42, "disagree": 2, "too_close_to_tell": 1}}, "rev-vdW-DF2 against r²SCAN+rVV10": {"on_each_member's_sign": {"agree": 10, "disagree": 0}, "on_each_pair's_order": {"agree": 42, "disagree": 1, "too_close_to_tell": 2}, "mean_difference": 0.253, "mean_absolute_difference_as_percent_of_the_mean_size": 5.7, "mean_absolute_difference_in_changes_between_members_as_percent_of_their_mean_size": 7.2}, "RPBE+D4 against r²SCAN+rVV10": {"on_each_member's_sign": {"agree": 10, "disagree": 0}, "on_each_pair's_order": {"agree": 42, "disagree": 2, "too_close_to_tell": 1}, "mean_difference": -0.351, "mean_absolute_difference_as_percent_of_the_mean_size": 8.4, "mean_absolute_difference_in_changes_between_members_as_percent_of_their_mean_size": 22.3}}}]}